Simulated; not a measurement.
{"formula": "Y2Au6Al3", "space_group": "R-3c", "property": "Bader charges", "method": {"name": "r²SCAN, with Bader's analysis of the density", "program": "our DFT code", "known_error": "In our tests on over 100 crystals, our DFT code's and VASP's mean charges of an element differed by 0.01 e in the median, and by about 0.3 e at most, in perchlorates, where our DFT code's match a calculation with all the electrons."}, "notes": ["A Bader charge is not an oxidation state: in a salt it's usually smaller, and in an alloy it also counts how the atoms share the space.", "Our own script averages the atoms' charges, and gives any maximum of the density on a bond between two like atoms of a non-metal or metalloid to those atoms.", "Electrons between the atoms, as in an electride, count as an atom's unless the density has a maximum there.", "The values leave out spin–orbit coupling."], "values": {"mean_charges_e": {"Y": 1.87, "Au": -1.5, "Al": 1.76}, "mean_basin_volumes_Å3": {"Y": 15.9, "Au": 26.0, "Al": 7.7}}, "structure": {"cell": {"a": 8.178, "c": 21.84}, "sites": [["Y", "12c", 0, 0, 0.0902], ["Au", "36f", 0.0139, 0.3653, 0.3507], ["Al", "18e", 0.2003, 0, 0.25]], "relaxed_in": "r²SCAN", "starting_structure": "a guess, made by putting other elements into another crystal's structure, and relaxing or resizing it with learned potentials"}, "ground_state": {"method": "r²SCAN", "program": "our DFT code", "energy_above_hull_meV_per_atom": 0, "magnetic_order": "none"}, "run_times": {"this_property": ["Our DFT code, r²SCAN single point with Bader charges (22 atoms, 6×6×6 k-mesh): 31 s on 16 vCPUs (Intel Xeon)."]}}